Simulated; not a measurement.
{"property": "how strain changes a point defect's energies", "host": "zinc-blende GaSb", "formula": "GaSb", "defect": "Ga on a site of Sb paired with a vacancy of Sb", "symbol": "Ga_Sb–v_Sb", "method": "Plane-wave PAW DFT, in a supercell of 256 sites with one k-point away from Γ, Gaussian smearing of 0.01 eV and no symmetry, at 0 K and without vibrations, dispersion or spin–orbit coupling. Each charge starts from its own lowest site, structure and spin, which a search of many sites, rebonded shapes and random moves had found in r²SCAN and HSE06, without strain and with an older build. Other low shapes or spins were tried again here, and any that came lower was taken. HSE06 relaxed the atoms to 0.005 eV/Å without strain, and to 0.01 at each strain of the series. DD-r²SCAN and r²SCAN each moved the atoms again, without strain. Each method has its own lattice and elastic constants, and its cutoff's middle is 390 eV in HSE06, 450 eV in DD-r²SCAN and 450 eV in r²SCAN. DD-r²SCAN is a dielectric-dependent global hybrid on r²SCAN, whose 6.5% of exact exchange is the inverse of r²SCAN's optical permittivity. Each relaxed cell was searched for lower electronic states, with an open shell's net spin held. A strained one starts from the unstrained structure and magnetic order, so another form may come lower under strain. Dipoles come from the stress less the perfect supercell's, averaged over the defect's own symmetry. Charged formation energies have Kumagai and Oba's correction, with r²SCAN's static permittivity and its slope in the strain. Their dipoles take the band edge's own slope, in place of the program's estimated offset.", "known_error": "Against measurements, and as a share of their mean size, HSE06 missed the volumes of 12 dopants in Si, Ge, GaAs and diamond by 20% on average, the pressure shifts of 16 levels in Si, Ge, GaAs and InP by 19%, and the traceless dipoles of 6 defects in Si and diamond by 26%, with every clear sign right. Most of those levels' shifts are largely the band's own. No other host was checked, and so no oxide or nitride.", "definitions": "Strain and stress are positive in tension. The conventional cell's a lies along x and its b in the plane of x and y, and tensors are listed as xx, yy, zz, yz, xz and xy. The elastic dipole is minus the formation energy's slope in the strain, with the atoms' chemical potentials fixed. The relaxation volume is that energy's slope in the pressure, where 1 Å³ is 6.24 meV/GPa. It's the crystal's change of volume at a fixed number of sites. An atom's listed neighbours are only its nearest, and may leave out bonds that are over about a tenth longer. So these volumes and the series leave out the new site that a vacancy's atom may take elsewhere, which its formation volume and enthalpy would include. A charged defect's values depend on where its electrons go, and have the Fermi level tied to the valence band's top unless they name the conduction band. Where a strain splits either edge, dipoles and slopes take its mean, while the series takes the highest valence state and the lowest conduction one. Under biaxial strain the crystal is a film on the named plane with a free face, and under uniaxial stress a bar along the named direction with free sides, both by linear elasticity. Slopes are for the printed orientation under each equivalent plane or direction. The series takes at each sign the one that lowers the energy most, as if the defect could turn. Each charge is oriented and turned by itself, so the difference of two charges' printed slopes needn't be a level's.", "notes": ["By the search it can also take the charge -3, at which it wasn't strained."], "host_crystal": {"space_group": "F-43m", "a_b_c_Å": {"HSE06": [6.141, 6.141, 6.141], "DD-r²SCAN": [6.122, 6.122, 6.122], "r²SCAN": [6.132, 6.132, 6.132]}, "volume_per_atom_Å3": {"HSE06": 28.94, "DD-r²SCAN": 28.68, "r²SCAN": 28.82}, "bulk_modulus_GPa": {"HSE06": 54, "DD-r²SCAN": 55, "r²SCAN": 54}, "elastic_constants_in_HSE06_GPa": {"C11": 87, "C12": 37, "C44": 44}, "band_gap_eV": {"HSE06": 0.73, "DD-r²SCAN": 0.73, "r²SCAN": 0.42}, "gap_under_pressure_meV_per_GPa": {"HSE06": 153.1, "DD-r²SCAN": 145.1, "r²SCAN": 141.1}, "dipole_to_add_per_unit_charge_for_the_conduction_band_in_HSE06_eV": [8.2, 8.2, 8.2, 0.0, 0.0, 0.0]}, "states": [{"charge": 0, "net_spin_μB": 1, "structure_in_HSE06": {"point_group_within_0.04_Å": "1", "in_words": "One Ga has 4 Ga at 2.44 to 2.55 Å, and lies on a site of Sb, which in the perfect crystal has 4 neighbours at a mean 2.66 Å. A site of Sb, which in the perfect crystal has 4 neighbours at a mean 2.66 Å, is empty, with 2 Ga at 2.10 Å and 2 Ga at 3.07 to 3.16 Å from its middle. The host's other largest moves are Ga by 0.69 Å, Ga by 0.67 Å, Ga by 0.50 Å and Ga by 0.46 Å. The largest moments, in μB, are 0.14 on Ga and 0.13 on Ga.", "nearest_atoms_Å": ["Ga -0.04 1.53 1.56", "Ga 1.10 -2.58 -3.04", "Ga -1.02 -0.46 -3.03", "Ga 1.64 0.35 0.26", "Ga -1.45 0.11 2.98", "Ga 1.49 2.97 2.90", "Ga -1.46 2.97 0.01", "Ga -1.80 -3.34 0.27"]}, "Bader_charges_and_volumes_in_HSE06": "Ga +0.03 e and 24.3 Å³; the perfect host's Ga +0.44 e and 20.6 Å³; the perfect host's Sb -0.44 e and 37.3 Å³", "elastic_dipole_eV": {"HSE06": [-7.3, -9.3, -4.7, 1.5, -1.9, 7.3], "DD-r²SCAN": [-7.9, -10.4, -6.0, 1.8, -1.6, 7.1], "r²SCAN": [-7.7, -10.4, -6.3, 2.0, -1.4, 6.7]}, "relaxation_volume_Å3": {"HSE06": -21.3, "DD-r²SCAN": -23.5, "r²SCAN": -24.3}, "slopes_of_the_formation_energy": {"meV_per_%_of_biaxial_strain": {"(0 0 1)": {"HSE06": 126, "DD-r²SCAN": 132, "r²SCAN": 128}, "(0 1 0)": {"HSE06": 41, "DD-r²SCAN": 50, "r²SCAN": 51}, "(1 0 0)": {"HSE06": 79, "DD-r²SCAN": 96, "r²SCAN": 101}}, "meV_per_%_of_strain_under_uniaxial_stress": {"[1 1 0]": {"HSE06": -15, "DD-r²SCAN": -9, "r²SCAN": -7}, "[1 -1 0]": {"HSE06": 137, "DD-r²SCAN": 137, "r²SCAN": 131}, "[1 0 -1]": {"HSE06": 1, "DD-r²SCAN": 8, "r²SCAN": 11}, "[0 1 1]": {"HSE06": 23, "DD-r²SCAN": 28, "r²SCAN": 29}, "[0 1 -1]": {"HSE06": 54, "DD-r²SCAN": 66, "r²SCAN": 69}, "[1 0 1]": {"HSE06": 39, "DD-r²SCAN": 41, "r²SCAN": 39}}}}, {"charge": -1, "net_spin_μB": 0, "structure_in_HSE06": {"point_group_within_0.04_Å": "1", "in_words": "One Ga has 4 Ga at 2.42 to 2.48 Å, and lies on a site of Sb, which in the perfect crystal has 4 neighbours at a mean 2.66 Å. A site of Sb, which in the perfect crystal has 4 neighbours at a mean 2.66 Å, is empty, with 2 Ga at 2.04 to 2.18 Å and 2 Ga at 3.10 to 3.16 Å from its middle. The host's other largest moves are Ga by 0.75 Å, Ga by 0.57 Å, Ga by 0.50 Å and Ga by 0.50 Å.", "nearest_atoms_Å": ["Ga -1.55 0.06 1.55", "Ga 3.00 -1.08 -2.56", "Ga 3.02 1.07 -0.41", "Ga -0.05 1.38 2.93", "Ga -0.33 -1.65 0.33", "Ga -3.00 1.35 0.09", "Ga -2.91 -1.52 2.90", "Ga -0.29 1.78 -3.35"]}, "Bader_charges_and_volumes_in_HSE06": "Ga +0.03 e and 23.5 Å³", "elastic_dipole_eV": {"HSE06": [-4.2, -8.0, -9.4, -6.0, 1.0, 0.0], "DD-r²SCAN": [-5.3, -9.0, -10.3, -5.9, 0.9, 0.1], "r²SCAN": [-5.6, -9.0, -10.2, -5.6, 0.8, 0.1]}, "relaxation_volume_Å3": {"HSE06": -21.5, "DD-r²SCAN": -23.8, "r²SCAN": -24.7}, "relaxation_volume_with_the_Fermi_level_at_the_conduction_band_Å3": {"HSE06": -46.1, "DD-r²SCAN": -47.0, "r²SCAN": -47.3}, "slopes_of_the_formation_energy": {"meV_per_%_of_biaxial_strain": {"(0 0 1)": {"HSE06": 44, "DD-r²SCAN": 55, "r²SCAN": 58}, "(0 1 0)": {"HSE06": 68, "DD-r²SCAN": 80, "r²SCAN": 82}, "(1 0 0)": {"HSE06": 138, "DD-r²SCAN": 147, "r²SCAN": 144}}, "meV_per_%_of_strain_under_uniaxial_stress": {"[1 1 0], [1 -1 0]": {"HSE06": 21, "DD-r²SCAN": 27, "r²SCAN": 28}, "[1 0 -1]": {"HSE06": 43, "DD-r²SCAN": 48, "r²SCAN": 48}, "[0 1 1]": {"HSE06": 129, "DD-r²SCAN": 132, "r²SCAN": 128}, "[0 1 -1]": {"HSE06": 5, "DD-r²SCAN": 11, "r²SCAN": 12}, "[1 0 1]": {"HSE06": 23, "DD-r²SCAN": 30, "r²SCAN": 31}}}}], "levels": [{"transition": "(0/-1)", "notes": ["In r²SCAN it lies outside the gap."], "above_the_valence_band_eV": {"HSE06": 0.0, "DD-r²SCAN": 0.0, "r²SCAN": -0.07}, "growth_of_its_distance_from_the_valence_band_meV_per_GPa": {"HSE06": -2, "DD-r²SCAN": -2, "r²SCAN": -2}, "growth_of_its_distance_from_the_conduction_band_meV_per_GPa": {"HSE06": 155, "DD-r²SCAN": 147, "r²SCAN": 144}}], "agreement_of_the_methods": "Each of the defect's volumes and slopes has 3 methods. Of the 21 that aren't close to zero, they agree on every sign, and their range is a median 17% of the largest size.", "series_in_HSE06": {"hydrostatic_pressure": {"volume_change_%": [-1.5, 0.0, 1.5], "pressure_GPa": [0.83, 0.0, -0.77], "band_gap_eV": [0.858, 0.734, 0.612], "charge_0": {"change_in_formation_energy_meV": [-118, 0, 95], "mean_distance_from_Ga_to_its_4_nearest_Ga_Å": [2.466, 2.479, 2.493], "mean_distance_from_an_empty_site_of_Sb_to_its_neighbours_Å": [2.56, 2.609, 2.655]}, "charge_-1": {"change_in_formation_energy_meV": [-121, 0, 96], "mean_distance_from_Ga_to_its_4_nearest_Ga_Å": [2.429, 2.441, 2.453], "mean_distance_from_an_empty_site_of_Sb_to_its_neighbours_Å": [2.57, 2.618, 2.665]}, "(0/-1)_above_the_valence_band_eV": [0.002, 0.004, 0.005]}, "biaxial_strain_on_(0 0 1)_unless_another_is_named": {"strain_%": [-2.0, -1.0, 0.0, 1.0, 2.0], "stress_GPa": [-2.0, -0.96, 0.0, 0.9, 1.73], "volume_change_per_unit_strain": 1.16, "band_gap_eV": [0.836, 0.788, 0.734, 0.565, 0.399], "rise_of_the_valence_top_beyond_its_mean_slope_meV": [84, 40, 0, 73, 143], "what_spin–orbit_coupling_would_add_to_that_rise_meV": [4, 1, 0, -33, -59], "charge_0": {"plane": ["(0 0 1)", "(0 0 1)", null, "(0 1 0)", "(0 1 0)"], "change_in_formation_energy_meV": [-360, -152, 0, 19, 2], "mean_distance_from_Ga_to_its_4_nearest_Ga_Å": [2.45, 2.468, 2.479, 2.488, 2.494], "mean_distance_from_an_empty_site_of_Sb_to_its_neighbours_Å": [2.568, 2.586, 2.609, 2.65, 2.69]}, "charge_-1": {"plane": ["(1 0 0)", "(1 0 0)", null, "(0 0 1)", "(0 0 1)"], "change_in_formation_energy_meV": [-432, -196, 0, -43, -106], "mean_distance_from_Ga_to_its_4_nearest_Ga_Å": [2.42, 2.43, 2.441, 2.451, 2.462], "mean_distance_from_an_empty_site_of_Sb_to_its_neighbours_Å": [2.576, 2.595, 2.618, 2.655, 2.692]}, "(0/-1)_above_the_valence_band_eV": [-0.068, -0.041, 0.004, -0.058, -0.104], "notes": ["At -2%, -1%, +1% and +2%, (0/-1) lies in the valence band, so the charge 0 isn't stable in the gap there, though the supercell holds it."]}, "uniaxial_stress_along_[1 1 0]_unless_another_is_named": {"strain_%": [-1.0, 0.0, 1.0], "stress_GPa": [-0.93, 0.0, 0.88], "volume_change_per_unit_strain": 0.56, "band_gap_eV": [0.717, 0.734, 0.653], "rise_of_the_valence_top_beyond_its_mean_slope_meV": [61, 0, 34], "what_spin–orbit_coupling_would_add_to_that_rise_meV": [-27, 0, -6], "charge_0": {"direction": ["[1 -1 0]", null, "[1 1 0]"], "change_in_formation_energy_meV": [-153, 0, -21], "mean_distance_from_Ga_to_its_4_nearest_Ga_Å": [2.473, 2.479, 2.485], "mean_distance_from_an_empty_site_of_Sb_to_its_neighbours_Å": [2.605, 2.609, 2.626]}, "charge_-1": {"direction": ["[0 1 1]", null, "[0 1 -1]"], "change_in_formation_energy_meV": [-199, 0, -36], "mean_distance_from_Ga_to_its_4_nearest_Ga_Å": [2.435, 2.441, 2.445], "mean_distance_from_an_empty_site_of_Sb_to_its_neighbours_Å": [2.615, 2.618, 2.637]}, "(0/-1)_above_the_valence_band_eV": [-0.041, 0.004, -0.011], "notes": ["At -1% and +1%, (0/-1) lies in the valence band, so the charge 0 isn't stable in the gap there, though the supercell holds it."]}}, "run_times": ["HSE06 relaxation and search for lower states of the perfect supercell, in the DFT code (256 atoms): 101 s on one H100.", "HSE06 relaxation and search for lower states, in the DFT code, 2 runs (255 atoms): 114 to 182 s each on one H100.", "HSE06 relaxations and searches for lower states under strain of the perfect supercell, in the DFT code, 8 runs (256 atoms): 193 to 389 s each on one H100.", "HSE06 relaxations and searches for lower states under strain, in the DFT code, 2 runs (255 atoms): 828 to 946 s each on one H100.", "r²SCAN relaxation and search for lower states of the perfect supercell, in the DFT code (256 atoms): 336 s on 32 vCPUs (Intel Xeon).", "r²SCAN relaxation, in the DFT code, 2 runs (255 atoms): 262 to 336 s each on 32 vCPUs (AMD EPYC 9755).", "DD-r²SCAN relaxation and search for lower states of the perfect supercell, in the DFT code (256 atoms): 137 s on one H100.", "DD-r²SCAN relaxation and search for lower states, in the DFT code, 2 runs (255 atoms): 156 to 196 s each on one H100.", "r²SCAN relaxation and search for lower states, in the DFT code, 2 runs (255 atoms): 788 to 1,467 s each on 32 vCPUs (AMD EPYC 9755)."]}